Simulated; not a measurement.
{"series": "Paramagnetic pairs with Hf on a site of Al in α-Al₂O₃, at the charge -1", "what_changes": "its partner (a small v is a vacancy)", "about": "These values are gathered from the members' own records, and the series may have further members that aren't given here. A pair of members is compared in the methods that have both. The methods disagree on it if two put it in opposite orders, each by more than any stated margin, and it's otherwise too close to tell if one is within that margin. Signs are counted likewise. A percentage is null where the mean size is within the margin. Agreement between methods doesn't show that they're right.", "quantities": [{"quantity": "the principal hyperfine coupling of ²⁷Al, for the shell and along the axis where it's largest in HSE06, in MHz", "methods_and_checks": ["These are calculated by DFT in VASP, in HSE06, a dielectric-dependent PBE0, r²SCAN and PBEsol, all at HSE06's static structure, with no spin–orbit coupling. Even in the hybrids, a small isotropic part can be off by tens of per cent or more for that reason, as each record's tests on radicals show. Each cell has one k-point. For the same spin density a coupling goes as 1/S. Against measured couplings, HSE06's median error in size was 7% for nuclei other than transition-metal guests' own, which passed our check, and 39% for those, which missed it: d³ and d⁵ ions were too small, and the d⁷ and d⁸ ions of Co, Ni and Cu too large."], "members": [{"member": "Ca_Al, S = 1/2", "HSE06": 10.7, "DD-PBE0": 9.6, "r²SCAN": 11.7, "PBEsol": 20.4}, {"member": "F_O, S = 1/2", "HSE06": 253.0, "DD-PBE0": 249.0, "r²SCAN": 279.0, "PBEsol": 266.0}, {"member": "Ge_Al, S = 1/2", "HSE06": 5.74, "DD-PBE0": 5.29, "r²SCAN": 6.0, "PBEsol": 8.37}, {"member": "H_i, S = 1/2", "HSE06": 22.3, "DD-PBE0": 20.2, "r²SCAN": 26.9, "PBEsol": 47.7}, {"member": "Hf_Al, S = 1/2", "HSE06": 23.0, "DD-PBE0": 22.5, "r²SCAN": 23.5, "PBEsol": 25.0}, {"member": "La_Al, S = 1", "HSE06": 18.7, "r²SCAN": 19.1, "PBEsol": 22.1}, {"member": "Mg_Al, S = 1/2", "HSE06": 14.2, "DD-PBE0": 12.4, "r²SCAN": 16.4, "PBEsol": 31.3}, {"member": "N_O, S = 1/2", "HSE06": 25.2, "DD-PBE0": 25.4, "r²SCAN": 20.8, "PBEsol": 7.47}, {"member": "Si_Al, S = 1/2", "note": "never the lowest charge", "HSE06": 10.6, "DD-PBE0": 9.4, "r²SCAN": 11.4, "PBEsol": 17.7}, {"member": "Zn_Al, S = 1/2", "HSE06": 36.1, "DD-PBE0": 33.0, "r²SCAN": 41.4, "PBEsol": 64.2}, {"member": "Zr_Al, S = 1/2", "note": "a small coupling of Zr is rough; the PAW file's error in its metal's a is large", "HSE06": 24.0, "DD-PBE0": 22.7, "r²SCAN": 24.1, "PBEsol": 30.1}, {"member": "v_Al, S = 1/2", "HSE06": -26.1, "DD-PBE0": -26.5, "r²SCAN": -24.0, "PBEsol": -19.4}, {"member": "v_O, S = 1", "note": "another state is close", "HSE06": 168.0, "DD-PBE0": 167.0, "r²SCAN": 168.0, "PBEsol": 174.0}], "agreement": {"margin": 1.0, "all methods": {"on_each_member's_sign": {"agree": 13, "disagree": 0}, "on_each_pair's_order": {"agree": 63, "disagree": 12, "too_close_to_tell": 3}}, "r²SCAN against HSE06": {"on_each_member's_sign": {"agree": 13, "disagree": 0}, "on_each_pair's_order": {"agree": 71, "disagree": 4, "too_close_to_tell": 3}, "mean_difference": 2.99, "mean_absolute_difference_as_percent_of_the_mean_size": 7.5, "mean_absolute_difference_in_changes_between_members_as_percent_of_their_mean_size": 8.9}, "PBEsol against HSE06": {"on_each_member's_sign": {"agree": 13, "disagree": 0}, "on_each_pair's_order": {"agree": 63, "disagree": 11, "too_close_to_tell": 4}, "mean_difference": 8.42, "mean_absolute_difference_as_percent_of_the_mean_size": 22.7, "mean_absolute_difference_in_changes_between_members_as_percent_of_their_mean_size": 18.3}, "DD-PBE0 against HSE06": {"on_each_member's_sign": {"agree": 12, "disagree": 0}, "on_each_pair's_order": {"agree": 63, "disagree": 0, "too_close_to_tell": 3}, "mean_difference": -1.4, "mean_absolute_difference_as_percent_of_the_mean_size": 2.8, "mean_absolute_difference_in_changes_between_members_as_percent_of_their_mean_size": 1.9}}}, {"quantity": "the principal hyperfine coupling of ¹⁷O, for the shell and along the axis where it's largest in HSE06, in MHz", "methods_and_checks": ["These are calculated by DFT in VASP, in HSE06, a dielectric-dependent PBE0, r²SCAN and PBEsol, all at HSE06's static structure, with no spin–orbit coupling. Even in the hybrids, a small isotropic part can be off by tens of per cent or more for that reason, as each record's tests on radicals show. Each cell has one k-point. For the same spin density a coupling goes as 1/S. Against measured couplings, HSE06's median error in size was 7% for nuclei other than transition-metal guests' own, which passed our check, and 39% for those, which missed it: d³ and d⁵ ions were too small, and the d⁷ and d⁸ ions of Co, Ni and Cu too large."], "members": [{"member": "Ca_Al, S = 1/2", "HSE06": -10.5, "DD-PBE0": -9.61, "r²SCAN": -12.8, "PBEsol": -18.7}, {"member": "F_O, S = 1/2", "HSE06": -57.5, "DD-PBE0": -57.7, "r²SCAN": -62.9, "PBEsol": -57.7}, {"member": "Ge_Al, S = 1/2", "HSE06": -65.3, "DD-PBE0": -67.1, "r²SCAN": -69.2, "PBEsol": -60.1}, {"member": "H_i, S = 1/2", "HSE06": -29.0, "DD-PBE0": -26.9, "r²SCAN": -37.2, "PBEsol": -53.4}, {"member": "Hf_Al, S = 1/2", "HSE06": -13.6, "DD-PBE0": -14.1, "r²SCAN": -19.1, "PBEsol": -11.7}, {"member": "La_Al, S = 1", "HSE06": -10.8, "r²SCAN": -11.1, "PBEsol": -11.5}, {"member": "Mg_Al, S = 1/2", "HSE06": -21.1, "DD-PBE0": -19.1, "r²SCAN": -25.9, "PBEsol": -37.7}, {"member": "N_O, S = 1/2", "HSE06": -20.3, "DD-PBE0": -19.7, "r²SCAN": -26.6, "PBEsol": -31.2}, {"member": "Si_Al, S = 1/2", "note": "never the lowest charge", "HSE06": -118.0, "DD-PBE0": -120.0, "r²SCAN": -123.0, "PBEsol": -109.0}, {"member": "Zn_Al, S = 1/2", "HSE06": -18.9, "DD-PBE0": -17.8, "r²SCAN": -26.9, "PBEsol": -36.5}, {"member": "Zr_Al, S = 1/2", "note": "a small coupling of Zr is rough; the PAW file's error in its metal's a is large", "HSE06": -13.3, "DD-PBE0": -13.8, "r²SCAN": -18.0, "PBEsol": -11.6}, {"member": "v_Al, S = 1/2", "HSE06": -302.0, "DD-PBE0": -319.0, "r²SCAN": -314.0, "PBEsol": -195.0}, {"member": "v_O, S = 1", "note": "another state is close", "HSE06": -46.2, "DD-PBE0": -46.4, "r²SCAN": -48.2, "PBEsol": -46.2}], "agreement": {"margin": 1.0, "all methods": {"on_each_member's_sign": {"agree": 13, "disagree": 0}, "on_each_pair's_order": {"agree": 68, "disagree": 4, "too_close_to_tell": 6}}, "r²SCAN against HSE06": {"on_each_member's_sign": {"agree": 13, "disagree": 0}, "on_each_pair's_order": {"agree": 73, "disagree": 0, "too_close_to_tell": 5}, "mean_difference": -5.26, "mean_absolute_difference_as_percent_of_the_mean_size": 9.4, "mean_absolute_difference_in_changes_between_members_as_percent_of_their_mean_size": 5.0}, "PBEsol against HSE06": {"on_each_member's_sign": {"agree": 13, "disagree": 0}, "on_each_pair's_order": {"agree": 69, "disagree": 4, "too_close_to_tell": 5}, "mean_difference": 3.55, "mean_absolute_difference_as_percent_of_the_mean_size": 28.0, "mean_absolute_difference_in_changes_between_members_as_percent_of_their_mean_size": 39.7}, "DD-PBE0 against HSE06": {"on_each_member's_sign": {"agree": 12, "disagree": 0}, "on_each_pair's_order": {"agree": 64, "disagree": 0, "too_close_to_tell": 2}, "mean_difference": -1.29, "mean_absolute_difference_as_percent_of_the_mean_size": 4.0, "mean_absolute_difference_in_changes_between_members_as_percent_of_their_mean_size": 5.8}}}]}